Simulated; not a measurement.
{"what": "One F atom of 25 eV hits fluorinated monoclinic HfO₂(-111), with 18.3 F per nm², along the normal, as an ion from a plasma would", "aimed_at": "a point 0.1 Å from the highest Hf atom", "series": "Other records change one of the energy, the projectile, the angle, the aim and the surface.", "method": "Born–Oppenheimer dynamics on r²SCAN forces from plane-wave PAW DFT in VASP, at a cutoff of 400 eV, with the PAW files F_GW_new, Hf_sv_GW and O_GW_new, the Γ point, Gaussian smearing of 0.08 eV and no dipole correction. Our script moved the atoms by velocity Verlet, with a varying time step. The slab was relaxed in r²SCAN, to forces of 0.04 eV/Å, and starts at rest, with no thermal or zero-point motion. The F arrives as a neutral atom with 25 eV far from the surface, and stands for an ion that has been neutralised on its way in. It starts spin-polarised, and the total spin is free to change. The atoms at the slab's back are on weak springs, with friction and a mass of at least 16 daltons, so that they take up the shock as a deep solid would. Atoms over 4.6 Å to the side of the first contact have a weaker friction, which takes up what would have spread sideways, unless the projectile has touched them or they're off their sites. Spin-polarised states are tried as atoms come loose. They're also tried every 70 steps while a bond is broken. If a trial's state is lower, and the atom or group that gains the moment is loose, that gets the difference back as motion, having been pulled back by too high a state. Otherwise the difference is lost. Whatever comes clear of the slab is taken out of the cell, and its energy is corrected for the rest of its way by calculating it and the slab apart. The run ends 60 fs after the last atom had 1 eV or was on its way out, or at a limit of time or steps. It goes on for up to 510 fs after the hardest collision while a halogen, or a projectile heavier than He, is driven in and most of the energy is potential, since it may then rebound. If a bond has changed, an atom other than H is over 2 Å from its place, or the slab has gained or lost an atom, it's then relaxed with its back held, which is a sudden quench.", "surface": "The slab was cut from the bulk crystal, with 3 trilayers, of which the lowest is held. Some of the top layer's O were each exchanged for two F, at places that were sought with the learned potential PET-MAD and ranked in r²SCAN+rVV10. That layer is an oxyfluoride, with about a quarter of the F below the surface. Its back has the same ending, which is held too. The cell is Hf₃₆O₄₈F₄₈, over 131 Å², and 10.8 Å thick. Here only 45 atoms count as its back, and the rest are free.", "known_errors": "This is one trajectory, and no yield or mean. The first collision changes smoothly with the aim and the energy, but what leaves and what damage stays can change wholly with a shift of a few tenths of an Å, as a real surface's vibrations would bring. The surface is undamaged, where one under a plasma is soon disordered. The electrons stay in their ground state, so an ion's neutralisation energy and any heating of the electrons are left out. Along the part of its path that lies no more than 1 Å outside the slab, Lindhard and Scharff's formula puts the projectile's loss to them at 1.4 eV (5% of its energy), which is only a rough guide for so slow an atom, and ignores the slab's gap, which should lessen it. The usual cells' sizes and frictions were tested with the learned potential NEP89 and a ZBL repulsion, on 780 impacts of Ar at 25 to 75 eV on 13 surfaces, against cells of about 800 to 1,500 atoms, which for the amorphous ones were wider but no deeper. The projectile's fate was the same in 97%, and the energy that it kept differed by a mean 0.4% of the impact's. Where either cell lost an atom off its top, both lost as many in about 70%. The counts of broken bonds differed by 28% of their mean. This sort of impact hasn't been checked against measurements.", "depths": "Depths count down from the host's top, which is the highest atom of its own elements in the slab at rest, outside any loose molecule, and are negative above that. Bonds are judged by distance.", "first_atoms_near_the_line_of_flight_in_r²SCAN": [{"atom": "F", "depth_Å": -1.78, "off_the_line_by_Å": 0.54, "bonded_to": "1 Hf", "its_shortest_bond_Å": 1.88, "Bader_charge_e": -0.63}, {"atom": "Hf", "depth_Å": 0.0, "off_the_line_by_Å": 0.1, "bonded_to": "3 O and 5 F", "its_shortest_bond_Å": 1.88, "Bader_charge_e": 2.75}, {"atom": "F", "depth_Å": 0.72, "off_the_line_by_Å": 1.97, "bonded_to": "3 Hf", "its_shortest_bond_Å": 2.18, "Bader_charge_e": -0.79}, {"atom": "O", "depth_Å": 1.71, "off_the_line_by_Å": 1.31, "bonded_to": "3 Hf", "its_shortest_bond_Å": 2.05, "Bader_charge_e": -1.29}], "outcome_in_r²SCAN": "The F stays, and once relaxed lies 1.5 Å above the host's top, bonded to 1 Hf (1.91 Å). Knocked off the top: F. Once relaxed, atoms of the slab that have moved by over 1 Å: 1 F (it began 1.8 Å above the host's top). The furthest move is 1.75 Å. Bonds between its remaining atoms that are broken: 1 Hf–F. New ones: 1 Hf–F (2.10 Å).", "the_trajectory_in_r²SCAN": {"fs": 226, "steps": 153, "the_projectile's_greatest_depth_Å": -1.07, "its_closest_approaches_Å": {"F": 1.11, "Hf": 1.75, "O": 1.68}, "what_came_clear": [{"what": "F", "through": "the top", "clear_after_fs": 103, "from_depths_Å": [-1.0], "kinetic_energy_far_away_eV": 5.57, "degrees_from_the_normal": 35, "cost_of_the_rest_of_its_way_when_taken_out_eV": 0.01}], "greatest_kinetic_energy_of_one_of_the_slab's_atoms_eV": {"O": {"in_the_trajectory": 4.45, "from_a_head-on_collision_of_two_free_atoms": 24.82}, "Hf": {"in_the_trajectory": 1.02, "from_a_head-on_collision_of_two_free_atoms": 8.69}, "F": {"in_the_trajectory": 14.22, "from_a_head-on_collision_of_two_free_atoms": 25.0}}, "where_the_energy_is_at_the_end_eV": {"the_motion_of_all_that_left": 5.57, "the_motion_of_all_that_stayed": 6.57, "potential_energy": 9.63, "taken_up_by_friction": 3.27, "lost_in_changes_of_electronic_state": 0.0, "lost_by_the_total's_error": -0.04}, "some_steps": {"columns": ["fs", "the projectile's depth, Å", "its kinetic energy, eV", "its nearest atom, Å", "the slab's kinetic energy, eV", "the potential energy, eV"], "rows": [[0.6, -4.54, 25.02, "F 2.81", 0.0, -0.02], [4.5, -3.91, 25.06, "F 2.20", 0.0, -0.07], [8.5, -3.28, 23.96, "F 1.60", 0.01, 1.01], [12.9, -2.66, 14.11, "F 1.13", 1.63, 9.3], [14.4, -2.5, 10.38, "F 1.11", 4.03, 10.65], [19.7, -2.14, 9.62, "F 1.66", 14.11, 1.25], [25.7, -1.82, 9.41, "Hf 2.05", 12.63, 2.99], [33.2, -1.46, 6.47, "O 1.74", 8.5, 9.98], [56.8, -1.2, 1.99, "Hf 2.10", 11.95, 11.02], [114.6, -1.42, 0.45, "Hf 2.07", 6.86, 11.24], [142.3, -1.4, 0.54, "Hf 1.86", 7.67, 9.89], [225.9, -1.73, 0.15, "Hf 1.94", 6.41, 9.63]]}}, "the_hardest_collision": {"about": "The step with the greatest force on the projectile, before anything had left. Its potential energy counts from the slab at rest and the projectile far away, and is a single point in each method on r²SCAN's structures.", "fs": 14.4, "depth_Å": -2.5, "nearest_atom": "F", "distance_Å": 1.11, "r²SCAN_force_eV_per_Å": 35.4, "the_projectile's_kinetic_energy_eV": 10.38, "potential_energy_eV": {"r²SCAN": 10.65, "r²SCAN+rVV10": 10.56, "PBEsol": 9.72, "RPBE": 10.88}, "the_methods'_spread": "1.16 eV, which is 5% of the impact's energy"}, "afterwards": {"about": "The slab was relaxed in r²SCAN to forces of 0.06 eV/Å, which can leave a few tenths of an eV of strain. The lasting energy is that of this slab, and of each atom or group that was taken out, relaxed and at rest, over the untouched slab's and the free projectile's. The other methods' are single points on r²SCAN's structures.", "lasting_energy_eV (negative is downhill)": {"r²SCAN": 1.82, "r²SCAN+rVV10": 1.88, "PBEsol": 1.69, "RPBE": 1.56}, "methods_on_its_sign": "they agree", "starting_places_with_no_like_atom_within_1_Å": "2 F", "the_projectile's_place": "-1.35 -3.35 1.46", "the_furthest_moves_of_over_1_Å": ["F from 0.24 0.48 1.78 to 0.56 2.05 1.07"]}, "starting_structure": {"about": "36 atoms at and beneath the first contact, relaxed in r²SCAN. All places are in Cartesian Å, with x and y from the aim, and z from the host's top. The line of flight crosses x = y = 0 at z = 0.00.", "cell": [[11.87, 0.0, 0.0], [-4.945, 11.033, 0.0], [0.0, 0.0, 24.8]], "r²SCAN_gap_on_these_k-points_eV": 5.22, "atoms": ["F 0.24 0.48 1.78", "F 3.10 1.10 1.19", "F -3.17 -2.58 1.19", "F 1.48 3.19 0.96", "F 0.81 -4.17 0.96", "F -2.21 0.02 0.89", "F 1.67 -1.21 0.64", "F -3.94 2.47 0.64", "F -1.04 2.16 0.33", "Hf -0.09 -0.03 0.00", "O -0.93 -1.87 -0.09", "Hf -3.02 -1.43 -0.29", "Hf 3.25 2.25 -0.29", "Hf 0.15 3.62 -0.48", "Hf -0.51 -3.74 -0.48", "F 1.21 1.55 -0.72", "Hf 2.80 -1.57 -0.98", "Hf -2.80 2.10 -0.98", "F 1.49 -3.29 -1.08", "F -4.12 0.39 -1.08", "F 2.15 4.07 -1.09", "O 3.69 0.29 -1.21", "O -2.58 -3.39 -1.21", "O -1.92 3.96 -1.21", "O -1.66 0.37 -1.43", "O 1.05 -0.79 -1.71", "O 0.15 3.21 -2.42", "O -3.30 -1.43 -2.73", "O 2.96 2.24 -2.73", "O -2.52 2.19 -3.08", "O 3.09 -1.49 -3.08", "O -0.92 -1.66 -3.54", "Hf -2.02 0.13 -3.55", "Hf 1.03 -1.03 -3.77", "O -0.07 0.76 -3.78", "Hf 1.22 2.31 -3.97"]}, "run_times": ["r²SCAN relaxation in VASP (132 atoms): 1,731 s on 32 vCPUs (AMD EPYC).", "single points of a free atom or molecule in VASP, in several spin states (r²SCAN) (1 atoms): 80 s on 16 vCPUs (AMD EPYC).", "a leg of a r²SCAN trajectory in VASP, 7 runs (133 atoms): 1,881 to 7,948 s each on 32 vCPUs (AMD EPYC).", "single points in VASP (r²SCAN, r²SCAN+rVV10, PBEsol, RPBE), 3 runs (132 to 133 atoms): 383 to 846 s each on 32 vCPUs (AMD EPYC, Intel Xeon).", "single points of a free atom or molecule in VASP, in several spin states (r²SCAN, r²SCAN+rVV10, PBEsol, RPBE) (1 atoms): 267 s on 16 vCPUs (AMD EPYC).", "r²SCAN relaxation in VASP, after an impact (132 atoms): 3,827 s on 32 vCPUs (Intel Xeon).", "r²SCAN single point in VASP, with Bader's charges by critic2 (132 atoms): 262 s on 32 vCPUs (AMD EPYC)."]}